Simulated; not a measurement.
{"property": "how strain changes a point defect's energies", "host": "α-Al2O3", "formula": "Al2O3", "defect": "an interstitial Mo", "symbol": "Mo_i", "method": "Plane-wave PAW DFT, in a supercell of 190 sites with one k-point away from Γ, Gaussian smearing of 0.01 eV and no symmetry, at 0 K and without vibrations, dispersion or spin–orbit coupling. Each charge starts from its own lowest site, structure and spin, which a search of many sites, rebonded shapes and random moves had found in r²SCAN and HSE06, without strain. HSE06 relaxed the atoms to 0.005 eV/Å without strain, and to 0.01 at each strain of the series. DD-r²SCAN and r²SCAN each moved the atoms again, without strain. Each method has its own lattice and elastic constants, and its cutoff's middle is 510 eV in HSE06, 570 eV in DD-r²SCAN and 570 eV in r²SCAN. DD-r²SCAN is a dielectric-dependent global hybrid on r²SCAN, whose 32.2% of exact exchange is the inverse of r²SCAN's optical permittivity. G₀W₀ gives only the slope of the host's gap, on r²SCAN's orbitals and lattice and among 4×4×4 k-points. Each relaxed cell was searched for lower electronic states, with an open shell's net spin held. A strained one starts from the unstrained structure and magnetic order, so another form may come lower under strain. Dipoles come from the stress less the perfect supercell's, averaged over the defect's own symmetry. Charged formation energies have Kumagai and Oba's correction, with r²SCAN's static permittivity and its slope in the strain. Their dipoles take the band edge's own slope, in place of the program's estimated offset.", "known_error": "Against measurements, and as a share of their mean size, HSE06 missed the volumes of 12 dopants in Si, Ge, GaAs and diamond by 20% on average, the pressure shifts of 16 levels in Si, Ge, GaAs and InP by 19%, and the traceless dipoles of 6 defects in Si and diamond by 26%, with every clear sign right. Most of those levels' shifts are largely the band's own. No other host was checked, and so no oxide or nitride.", "definitions": "Strain and stress are positive in tension. The conventional cell's a lies along x and its b in the plane of x and y, and tensors are listed as xx, yy, zz, yz, xz and xy. The elastic dipole is minus the formation energy's slope in the strain, with the atoms' chemical potentials fixed. The relaxation volume is that energy's slope in the pressure, where 1 Å³ is 6.24 meV/GPa. It's the crystal's change of volume at a fixed number of sites. An atom's listed neighbours are only its nearest, and may leave out bonds that are over about a tenth longer. A charged defect's values depend on where its electrons go, and have the Fermi level tied to the valence band's top unless they name the conduction band. Where a strain splits either edge, dipoles and slopes take its mean, while the series takes the highest valence state and the lowest conduction one. Under biaxial strain the crystal is a film on the named plane with a free face, and under uniaxial stress a bar along the named direction with free sides, both by linear elasticity. Slopes are for the printed orientation under each equivalent plane or direction. The series takes at each sign the one that lowers the energy most, as if the defect could turn. Each charge is oriented and turned by itself, so the difference of two charges' printed slopes needn't be a level's. The values hold only for the printed form and its copies under the host's symmetry. Any form on an unlike site or along an unlike bond wasn't strained, though it can lie close in energy and have slopes of the other sign.", "notes": ["By the search it can also take the charge -2, +3, +4 and +5, at which it wasn't strained.", "All the methods share a supercell and k-point that needn't have the host's symmetry. Where an unpaired electron has nearly equal orbitals to choose from, that can pick one or turn the dipole."], "host_crystal": {"space_group": "R-3c", "a_b_c_Å": {"HSE06": [4.753, 4.753, 12.98], "DD-r²SCAN": [4.719, 4.719, 12.89], "r²SCAN": [4.759, 4.759, 12.996]}, "volume_per_atom_Å3": {"HSE06": 8.46, "DD-r²SCAN": 8.29, "r²SCAN": 8.5}, "bulk_modulus_GPa": {"HSE06": 258, "DD-r²SCAN": 277, "r²SCAN": 255}, "elastic_constants_in_HSE06_GPa": {"C11": 500, "C12": 166, "C13": 121, "C14": 21, "C24": -21, "C33": 503, "C44": 150, "C56": 21, "C66": 167}, "band_gap_eV": {"HSE06": 8.17, "DD-r²SCAN": 10.51, "r²SCAN": 7.15}, "gap_under_pressure_meV_per_GPa": {"HSE06": 51.3, "DD-r²SCAN": 50.2, "r²SCAN": 49.6, "G₀W₀": 56.8}, "dipole_to_add_per_unit_charge_for_the_conduction_band_in_HSE06_eV": [17.6, 17.6, 5.3, 0.0, 0.0, 0.0]}, "states": [{"charge": 2, "net_spin_μB": 2, "structure_in_HSE06": {"point_group_within_0.04_Å": "-3", "in_words": "One Mo lies between the sites, with 6 O at 2.07 Å, 2 Al at 2.29 Å and 6 Al at 2.87 Å. The host's other largest moves are Al by 0.37 Å and Al by 0.37 Å. The largest moments, in μB, are 1.48 on Mo.", "nearest_atoms_Å": ["Mo 0.00 0.00 0.00", "O -0.94 1.48 1.10", "O 0.81 1.55 -1.10", "O -1.75 -0.07 -1.10", "O -0.81 -1.55 1.10", "O 1.75 0.07 1.10", "O 0.94 -1.48 -1.10", "Al 0.00 0.00 2.29", "Al 0.00 0.00 -2.29", "Al 0.03 2.86 0.24", "Al 2.49 1.41 -0.24", "Al -2.47 1.46 -0.24", "Al 2.47 -1.46 0.24", "Al -0.03 -2.86 -0.24", "Al -2.49 -1.41 0.24"]}, "Bader_charges_and_volumes_in_HSE06": "Mo +1.13 e and 11.4 Å³; the perfect host's Al +2.59 e and 3.1 Å³; the perfect host's O -1.72 e and 12.0 Å³", "elastic_dipole_eV": {"HSE06": [23.6, 23.6, 44.8, 0.0, 0.0, 0.0], "DD-r²SCAN": [24.9, 24.9, 46.8, 0.0, 0.0, 0.0], "r²SCAN": [24.7, 24.7, 45.4, 0.0, 0.0, 0.0]}, "relaxation_volume_Å3": {"HSE06": 19.4, "DD-r²SCAN": 18.9, "r²SCAN": 20.1}, "relaxation_volume_with_the_Fermi_level_at_the_conduction_band_Å3": {"HSE06": 35.8, "DD-r²SCAN": 35.0, "r²SCAN": 36.0}, "slopes_of_the_formation_energy": {"meV_per_%_of_biaxial_strain": {"(0 0 1)": {"HSE06": -256, "DD-r²SCAN": -272, "r²SCAN": -279}}, "meV_per_%_of_strain_under_uniaxial_stress": {"[1 0 0], [0 1 0], [1 1 0]": {"HSE06": -90, "DD-r²SCAN": -96, "r²SCAN": -98}}}}, {"charge": 1, "net_spin_μB": 1, "structure_in_HSE06": {"point_group_within_0.04_Å": "-1", "in_words": "One Mo lies between the sites, with 6 O at 2.12 to 2.14 Å, 2 Al at 2.26 Å and 6 Al at 2.83 to 2.85 Å. The host's other largest moves are Al by 0.34 Å and Al by 0.34 Å. The largest moments, in μB, are 0.73 on Mo.", "nearest_atoms_Å": ["Mo 0.00 0.00 0.00", "O 1.80 0.09 1.12", "O 0.97 -1.52 -1.10", "O -0.97 1.52 1.10", "O -1.80 -0.09 -1.12", "O -0.82 -1.62 1.13", "O 0.82 1.62 -1.14", "Al 0.01 0.04 -2.26", "Al -0.01 -0.04 2.26", "Al 2.46 1.39 -0.25", "Al -2.46 -1.39 0.25", "Al 0.02 2.84 0.23", "Al -2.44 1.44 -0.24", "Al 2.44 -1.44 0.24", "Al -0.02 -2.84 -0.23"]}, "Bader_charges_and_volumes_in_HSE06": "Mo +0.56 e and 12.8 Å³", "elastic_dipole_eV": {"HSE06": [24.2, 26.2, 35.8, -1.7, -0.3, -0.7], "DD-r²SCAN": [25.3, 27.4, 37.6, -1.8, -0.3, -0.8], "r²SCAN": [25.1, 27.2, 36.3, -1.8, -0.3, -0.9]}, "relaxation_volume_Å3": {"HSE06": 18.0, "DD-r²SCAN": 17.6, "r²SCAN": 18.7}, "relaxation_volume_with_the_Fermi_level_at_the_conduction_band_Å3": {"HSE06": 26.2, "DD-r²SCAN": 25.6, "r²SCAN": 26.6}, "slopes_of_the_formation_energy": {"meV_per_%_of_biaxial_strain": {"(0 0 1)": {"HSE06": -331, "DD-r²SCAN": -346, "r²SCAN": -351}}, "meV_per_%_of_strain_under_uniaxial_stress": {"[1 0 0]": {"HSE06": -106, "DD-r²SCAN": -112, "r²SCAN": -114}, "[0 1 0]": {"HSE06": -128, "DD-r²SCAN": -135, "r²SCAN": -138}, "[1 1 0]": {"HSE06": -114, "DD-r²SCAN": -118, "r²SCAN": -120}}}}, {"charge": 0, "net_spin_μB": 0, "structure_in_HSE06": {"point_group_within_0.1_Å": "-3", "in_words": "One Mo lies between the sites, with 6 O at 2.18 Å, 2 Al at 2.22 Å and 6 Al at 2.81 Å.", "nearest_atoms_Å": ["Mo 0.00 0.00 0.00", "O -1.02 -1.56 -1.14", "O 1.02 1.56 1.14", "O 1.86 -0.10 -1.14", "O -1.86 0.10 1.14", "O -0.84 1.66 -1.14", "O 0.84 -1.66 1.14", "Al 0.00 0.00 2.22", "Al 0.00 0.00 -2.22", "Al -2.41 -1.42 0.24", "Al -0.02 2.79 0.24", "Al 0.02 -2.79 -0.24", "Al 2.41 1.42 -0.24", "Al 2.43 -1.38 0.24", "Al -2.43 1.38 -0.24"]}, "Bader_charges_and_volumes_in_HSE06": "Mo -0.03 e and 14.4 Å³", "elastic_dipole_eV": {"HSE06": [28.7, 28.7, 28.8, 0.0, 0.0, 0.0], "DD-r²SCAN": [30.1, 30.1, 30.1, 0.0, 0.0, 0.0], "r²SCAN": [29.9, 29.9, 29.0, 0.0, 0.0, 0.0]}, "relaxation_volume_Å3": {"HSE06": 17.9, "DD-r²SCAN": 17.4, "r²SCAN": 18.5}, "slopes_of_the_formation_energy": {"meV_per_%_of_biaxial_strain": {"(0 0 1)": {"HSE06": -435, "DD-r²SCAN": -457, "r²SCAN": -461}}, "meV_per_%_of_strain_under_uniaxial_stress": {"[1 0 0], [0 1 0], [1 1 0]": {"HSE06": -153, "DD-r²SCAN": -161, "r²SCAN": -163}}}}], "levels": [{"transition": "(+2/+1)", "above_the_valence_band_eV": {"HSE06": 5.08, "DD-r²SCAN": 6.3, "r²SCAN": 4.37}, "growth_of_its_distance_from_the_valence_band_meV_per_GPa": {"HSE06": -9, "DD-r²SCAN": -8, "r²SCAN": -9}, "growth_of_its_distance_from_the_conduction_band_meV_per_GPa": {"HSE06": 60, "DD-r²SCAN": 59, "r²SCAN": 59}}, {"transition": "(+1/0)", "above_the_valence_band_eV": {"HSE06": 5.99, "DD-r²SCAN": 7.26, "r²SCAN": 5.22}, "growth_of_its_distance_from_the_valence_band_meV_per_GPa": {"HSE06": -1, "DD-r²SCAN": -1, "r²SCAN": -1}, "growth_of_its_distance_from_the_conduction_band_meV_per_GPa": {"HSE06": 52, "DD-r²SCAN": 51, "r²SCAN": 50}}], "agreement_of_the_methods": "Each of the defect's volumes and slopes has 3 methods. Of the 16 that aren't close to zero, they agree on every sign, and their range is a median 6% of the largest size. They agree on the order of the charges' volumes.", "series_in_HSE06": {"hydrostatic_pressure": {"volume_change_%": [-1.5, 0.0, 1.5], "pressure_GPa": [3.99, 0.0, -3.74], "band_gap_eV": [8.369, 8.17, 7.973], "charge_+2": {"change_in_formation_energy_meV": [474, 0, -462], "the_same_at_the_conduction_band_meV": [871, 0, -856], "mean_distance_from_Mo_to_its_6_nearest_O_Å": [2.064, 2.071, 2.077]}, "charge_+1": {"change_in_formation_energy_meV": [440, 0, -430], "the_same_at_the_conduction_band_meV": [639, 0, -627], "mean_distance_from_Mo_to_its_6_nearest_O_Å": [2.119, 2.127, 2.134]}, "charge_0": {"change_in_formation_energy_meV": [435, 0, -428], "mean_distance_from_Mo_to_its_6_nearest_O_Å": [2.172, 2.181, 2.19]}, "(+2/+1)_above_the_valence_band_eV": [5.052, 5.085, 5.117], "(+1/0)_above_the_valence_band_eV": [5.981, 5.987, 5.989]}, "biaxial_strain_on_(0 0 1)": {"strain_%": [-2.0, -1.0, 0.0, 1.0, 2.0], "stress_GPa": [-13.01, -6.29, 0.0, 5.88, 11.37], "volume_change_per_unit_strain": 1.52, "band_gap_eV": [8.594, 8.408, 8.17, 7.843, 7.519], "rise_of_the_valence_top_beyond_its_mean_slope_meV": [222, 88, 0, -2, -6], "charge_+2": {"change_in_formation_energy_meV": [976, 436, 0, -253, -502], "the_same_at_the_conduction_band_meV": [1824, 912, 0, -907, -1804], "mean_distance_from_Mo_to_its_6_nearest_O_Å": [2.056, 2.063, 2.071, 2.079, 2.086]}, "charge_+1": {"change_in_formation_energy_meV": [872, 418, 0, -333, -665], "the_same_at_the_conduction_band_meV": [1296, 656, 0, -660, -1316], "mean_distance_from_Mo_to_its_6_nearest_O_Å": [2.11, 2.118, 2.127, 2.135, 2.144]}, "charge_0": {"change_in_formation_energy_meV": [816, 426, 0, -441, -885], "mean_distance_from_Mo_to_its_6_nearest_O_Å": [2.162, 2.171, 2.181, 2.191, 2.201]}, "(+2/+1)_above_the_valence_band_eV": [4.981, 5.067, 5.085, 5.004, 4.922], "(+1/0)_above_the_valence_band_eV": [5.931, 5.994, 5.987, 5.879, 5.766]}, "uniaxial_stress_along_[1 0 0]_unless_another_is_named": {"strain_%": [-1.0, 0.0, 1.0], "stress_GPa": [-4.3, 0.0, 4.23], "volume_change_per_unit_strain": 0.53, "band_gap_eV": [8.242, 8.17, 8.053], "rise_of_the_valence_top_beyond_its_mean_slope_meV": [40, 0, 0], "charge_+2": {"change_in_formation_energy_meV": [169, 0, -94], "the_same_at_the_conduction_band_meV": [313, 0, -327], "mean_distance_from_Mo_to_its_6_nearest_O_Å": [2.068, 2.071, 2.074]}, "charge_+1": {"direction": ["[1 0 0]", null, "[0 1 0]"], "change_in_formation_energy_meV": [141, 0, -137], "the_same_at_the_conduction_band_meV": [213, 0, -254], "mean_distance_from_Mo_to_its_6_nearest_O_Å": [2.124, 2.127, 2.13]}, "charge_0": {"change_in_formation_energy_meV": [142, 0, -165], "mean_distance_from_Mo_to_its_6_nearest_O_Å": [2.178, 2.181, 2.185]}, "(+2/+1)_above_the_valence_band_eV": [5.057, 5.085, 5.042], "(+1/0)_above_the_valence_band_eV": [5.987, 5.987, 5.958]}}, "run_times": ["HSE06 relaxation and search for lower states of the perfect supercell, in the DFT code (190 atoms): 35 s on one H200.", "HSE06 relaxation and search for lower states, in the DFT code, 3 runs (191 atoms): 29 to 61 s each on one H100.", "HSE06 relaxations and searches for lower states under strain of the perfect supercell, in the DFT code (190 atoms): 43 s on one H100.", "HSE06 relaxations and searches for lower states under strain of the perfect supercell, in the DFT code, 3 runs (190 atoms): 38 to 74 s each on one H200.", "HSE06 relaxations and searches for lower states under strain, in the DFT code, 3 runs (191 atoms): 158 to 472 s each on one H100.", "DD-r²SCAN relaxation and search for lower states of the perfect supercell, in the DFT code (190 atoms): 36 s on one H200.", "DD-r²SCAN relaxation and search for lower states, in the DFT code, 3 runs (191 atoms): 39 to 95 s each on one H100.", "r²SCAN relaxation and search for lower states of the perfect supercell, in the DFT code (190 atoms): 118 s on 8 vCPUs (AMD EPYC).", "r²SCAN relaxation and search for lower states, in the DFT code, 3 runs (191 atoms): 426 to 527 s each on 8 vCPUs (AMD EPYC, Intel Xeon)."]}